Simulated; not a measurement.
{"reaction": "Ir(hfac)(CO)2 + BH3 → IrH(CO)2 + BH2OC(CF3)(CHC(CF3)(O))", "what": "Exchange of ligands in the gas: hfac on Ir changes places with H on the B of BH3.", "abbreviations": {"hfac": "hexafluoroacetylacetonate, C5HO2F6"}, "about": "One reaction of two uncharged molecules in the gas. The first is a precursor for atomic layer or chemical vapour deposition, a fragment of one or the product of its earlier exchanges, and the other a co-reactant, etchant, by-product or radical that it may meet. Such reactions run where doses overlap, and are only analogues of those on a surface. The reaction was listed by rule, so the same pair may react faster in another way, and its molecules may never have been made. Each is taken as a monomer, though some, such as BH3 and many of Al's, dimerise. Formulas show which atoms are joined, and no multiple bonds.", "method": {"program": "PySCF 2.15.1, in Gaussian basis sets with density fitting. Elements beyond Kr have scalar-relativistic core potentials, and lighter ones no relativity.", "search": "The learned potential OrbMol-v2 searched each molecule's shapes, conformers and spins. It sought the path from random guesses with the bonds half made, and by drawing the free molecules together, and followed each saddle down on both sides. Isomers of one complex are taken to interconvert freely.", "structures": "The lowest few forms of each molecule and the lowest path's saddles were relaxed in ωB97X-D3(BJ), in def2-TZVP with def2-SVP on C and H. So were that path's intermediates, and the reactants' complex and the deepest one where the potential binds them by over 34 kJ/mol, in one whole spin. That functional also gave the harmonic vibrations (by finite differences), the dipoles, the Mayer bond orders and the Hirshfeld charges, whose free atoms are spherical, spin-restricted Hartree–Fock ones.", "energies": "Single points on those structures in def2-TZVPD, with no counterpoise correction. ωB97M-V is the main method, and each molecule has the spin that is lowest in it. Open shells are unrestricted, and so is a singlet saddle, pair's complex or molecule with a partly filled d shell, where ωB97X-D3(BJ) finds that lower. Those states were tested for stability only in that functional, from which the others start. The d⁰ molecules of Cr, Ru and Os were tested too, unless a doubt says otherwise, but are taken as open shells only where all four functionals prefer that by 8 kJ/mol or more, since exact exchange favours it. Other singlet molecules are restricted and untested. r²SCAN has no exact exchange, and usually puts barriers too low. Spin–orbit coupling is left out, but for the levels of free O, OH and halogen atoms, which are from separate first-order PBE0 runs in our DFT code.", "thermal_terms": "Ideal gases at 1 bar, of rigid rotors with unscaled harmonic vibrations, each in one conformer. The entropy of modes under about 100 cm⁻¹ is damped by Grimme's formula. All the methods share these terms.", "rates": "Transition-state theory from the free reactants over each saddle, with Eckart's tunnelling. That is in series with their meeting, as hard spheres 5 Å across, and with the products' parting, by detailed balance with such a meeting (or for a single product, with its falling apart at kT/h). They're forward rates, in the limit of high pressure, with any complex in a steady state. An error of 10 kJ/mol changes one eightfold at 300 °C. The shared entropies' error can be tenfold too, and isn't in the spread."}, "known_errors": ["Against measurements on small molecules, ωB97M-V missed three of our five marks. Its reaction enthalpies are off by 7 kJ/mol on average (8%) in 27 cases with no transition metal, which passed, and by 20 (24%) in 14 with one, which missed. Its 16 rates of abstraction are off threefold on average, which passed. Its 12 other rates are off twentyfold, and their changes between like cases by 106%, which missed. The worst are its only two of transition metals: Ti(NMe2)4 with NH3 is ten million times too slow, for no known reason, and Fe(CO)4 with H2, which changes spin, 20,000 times too fast. Its 20 activation energies are off by 7 kJ/mol (42%), which missed. In that order CCSD(T), which lacks that Ti case, is off by 6%, 16%, elevenfold, eightfold and 21%. Four more cases have no calculated rate. Nearly all the rates are of silanes and germanes, and none is of Mo, W, Ru, Rh or Ir, nor of an exchange between centres, a silylation, an addition to an oxo or a transfer of O.", "In 47 random cases with a rate, most of them small, a separate search from other random starts gave one over ten times higher in 1 (2%), by 300,000 times, and over ten times lower in 2.", "DFT refines only the potential's lowest saddle for a stage, unless that fails. "], "molecules": {"Ir(hfac)(CO)2": {"spin": "singlet", "reacting_bonds": ["Ir–O 2.05 Å, order 0.44; summed over that group's 2 donor atoms, 0.88"], "charges_e": ["Ir +0.10"], "dipole_D": 0.32, "symmetry_number": 2}, "BH3": {"spin": "singlet", "reacting_bonds": ["B–H 1.20 Å, order 0.98"], "charges_e": ["B +0.18"], "dipole_D": 0.0, "symmetry_number": 6}, "IrH(CO)2": {"spin": "singlet", "reacting_bonds": ["Ir–H 1.54 Å, order 0.97"], "charges_e": ["Ir -0.01"], "dipole_D": 1.49, "symmetry_number": 1}, "BH2OC(CF3)(CHC(CF3)(O))": {"spin": "singlet", "reacting_bonds": ["B–O 1.55 Å, order 0.76; summed over that group's 2 donor atoms, 1.52"], "charges_e": ["B +0.09"], "dipole_D": 2.41, "symmetry_number": 1}}, "reaction_enthalpy_at_298_K_kJ_mol": {"ωB97M-V": 32.2, "PW6B95-D3(BJ)": 23.0, "PBE0-D3(BJ)": 23.6, "r²SCAN-D4": 33.7, "range": "10.7 kJ/mol, 38% of their mean size", "signs": "agree"}, "of_which_zero_point_kJ_mol": 9.4, "reaction_entropy_at_298_K_J_mol_K": 46.7, "ωB97M-V_reaction_free_energy_at_1_bar_kJ_mol": {"100 °C": 14.1, "200 °C": 8.6, "300 °C": 3.0, "400 °C": -2.7}, "paths": [{"whole_spin": "singlet", "tries": 192, "path": "The lowest that one search found. A lower one may exist.", "another_search": "Those tries were in two searches, and the other's path is 0.1 powers of ten slower at 300 °C in ωB97M-V.", "stages": [{"saddle_between": "the reactants' complex and an intermediate with both the old and the new bonds, by descents in DFT", "imaginary_mode_cm-1": "103i", "enthalpy_over_the_free_reactants_at_298_K_kJ_mol": {"ωB97M-V": -0.5, "PW6B95-D3(BJ)": 2.2, "PBE0-D3(BJ)": -0.7, "r²SCAN-D4": -0.6, "range": "2.9 kJ/mol, of values near zero", "signs": "too near zero to tell"}, "of_which_zero_point_kJ_mol": 9.3, "entropy_at_298_K_J_mol_K": -143.2, "parting": ["Ir–O 2.10 Å, order 0.35; summed over that group's 2 donor atoms, 0.63", "B–H 1.23 Å, order 0.89"], "forming": ["Ir–H 2.25 Å, order 0.07", "B–O 1.78 Å, order 0.38"], "charge_on_the_first_reactants_atoms_e": 0.27, "structure_Å": "Ir 0.00 0.00 0.00; C 0.91 0.34 -1.56; O 1.50 0.54 -2.52; C -0.26 1.82 0.22; O -0.42 2.93 0.38; O 0.45 -2.05 -0.10; C 0.56 -2.83 0.85; C 0.37 -2.54 2.24; H 0.69 -3.29 2.97; C -0.26 -1.41 2.68; O -0.76 -0.46 1.94; C -0.45 -1.16 4.18; F -1.75 -0.97 4.46; F 0.22 -0.05 4.53; F 0.00 -2.17 4.92; C 0.97 -4.28 0.49; F 1.23 -4.41 -0.80; F -0.02 -5.12 0.83; F 2.06 -4.62 1.19; B -2.38 -0.79 1.25; H -2.15 -0.64 0.05; H -2.56 -1.93 1.57; H -3.05 0.07 1.75"}, {"saddle_between": "an intermediate with both the old and the new bonds and the products' complex, by descents on the potential, whose saddle is like this one", "imaginary_mode_cm-1": "266i", "enthalpy_over_the_free_reactants_at_298_K_kJ_mol": {"ωB97M-V": -33.6, "PW6B95-D3(BJ)": -37.4, "PBE0-D3(BJ)": -44.5, "r²SCAN-D4": -41.8, "range": "10.9 kJ/mol, 28% of their mean size", "signs": "agree"}, "of_which_zero_point_kJ_mol": 10.0, "entropy_at_298_K_J_mol_K": -150.9, "parting": ["Ir–O 2.07 Å, order 0.36", "B–H 1.76 Å, order 0.23"], "forming": ["Ir–H 1.63 Å, order 0.67", "B–O 1.51 Å, order 0.82"], "other_bonds_between_the_two": ["Ir–B 2.33 Å, order 0.56"], "charge_on_the_first_reactants_atoms_e": 0.14, "structure_Å": "Ir 0.00 0.00 0.00; C 0.61 0.59 -1.63; O 1.03 0.95 -2.64; C -1.80 -0.37 -0.68; O -2.81 -0.65 -1.13; O 0.97 -2.71 -0.10; C 0.23 -3.37 0.70; C -0.33 -3.02 1.91; H -0.75 -3.84 2.50; C -0.52 -1.72 2.46; O -0.45 -0.60 1.93; C -1.04 -1.65 3.92; F -2.36 -1.41 3.90; F -0.44 -0.65 4.58; F -0.83 -2.78 4.60; C -0.01 -4.80 0.17; F -0.67 -4.74 -1.00; F -0.73 -5.56 1.01; F 1.16 -5.42 -0.04; B 1.78 -1.49 0.23; H 2.59 -1.32 -0.64; H 2.14 -1.55 1.38; H 1.52 0.23 0.54"}], "lowest_complexes_found": [{"what": "the products' complex", "enthalpy_over_the_free_reactants_at_298_K_kJ_mol": {"ωB97M-V": -96.0, "PW6B95-D3(BJ)": -80.8, "PBE0-D3(BJ)": -90.9, "r²SCAN-D4": -82.5, "range": "15.2 kJ/mol, 17% of their mean size", "signs": "agree"}, "entropy_at_298_K_J_mol_K": -177.0, "parting": ["Ir–O 2.16 Å, order 0.35; summed over that group's 2 donor atoms, 0.39", "B–H 3.56 Å, order 0.00"], "forming": ["Ir–H 1.60 Å, order 0.82", "B–O 1.47 Å, order 0.92; summed over that group's 2 donor atoms, 1.50"], "charge_on_the_first_reactants_atoms_e": 0.14}, {"what": "an intermediate with both the old and the new bonds", "enthalpy_over_the_free_reactants_at_298_K_kJ_mol": {"ωB97M-V": -52.8, "PW6B95-D3(BJ)": -59.1, "PBE0-D3(BJ)": -70.4, "r²SCAN-D4": -61.8, "range": "17.6 kJ/mol, 29% of their mean size", "signs": "agree"}, "entropy_at_298_K_J_mol_K": -136.4, "parting": ["Ir–O 2.09 Å, order 0.30", "B–H 1.28 Å, order 0.72"], "forming": ["Ir–H 1.91 Å, order 0.25", "B–O 1.50 Å, order 0.74"], "other_bonds_between_the_two": ["Ir–B 2.31 Å, order 0.18", "Ir–H 1.92 Å, order 0.25"], "charge_on_the_first_reactants_atoms_e": 0.14}, {"what": "the reactants' complex", "enthalpy_over_the_free_reactants_at_298_K_kJ_mol": {"ωB97M-V": -46.5, "PW6B95-D3(BJ)": -48.1, "PBE0-D3(BJ)": -54.7, "r²SCAN-D4": -58.5, "range": "12.0 kJ/mol, 23% of their mean size", "signs": "agree"}, "entropy_at_298_K_J_mol_K": -137.9, "parting": ["Ir–O 2.05 Å, order 0.46; summed over that group's 2 donor atoms, 0.92", "B–H 1.21 Å, order 0.96"], "forming": ["Ir–H 2.76 Å, order 0.00", "B–O 3.20 Å, order 0.00"], "other_bonds_between_the_two": ["Ir–B 2.37 Å, order 0.44"], "charge_on_the_first_reactants_atoms_e": 0.32}]}], "rates": {"°C": [100, 200, 300, 400], "log10_rate_constant_cm3_per_molecule_and_s": {"ωB97M-V": [-13.9, -13.7, -13.6, -13.5], "PW6B95-D3(BJ)": [-14.2, -14.0, -13.9, -13.7], "PBE0-D3(BJ)": [-13.8, -13.7, -13.6, -13.5], "r²SCAN-D4": [-13.8, -13.7, -13.6, -13.5], "range": [0.4, 0.3, 0.3, 0.2]}, "ωB97M-V_log10_chance_per_collision": [-4.6, -4.6, -4.5, -4.4], "ωB97M-V_limited_at_300_°C_by": "a saddle", "ωB97M-V_tunnelling_factor_at_the_highest_saddle": [1.0, 1.0, 1.0, 1.0]}, "doubts": ["Some of these results are doubtful; see the notes after them."], "notes_on_the_results": {"doubts": ["Its highest saddle lies below the free reactants in electronic energy, where transition-state theory overstates the rate. No barrier was sought on the way into the complex before it."]}, "run_times": ["search over shapes, conformers and spins, with the learned potential OrbMol-v2, 4 runs (4 to 19 atoms): 12 to 94 s each on 4 vCPUs (AMD EPYC).", "ωB97X-D3(BJ) relaxations and vibrations, and single points in four functionals, in PySCF (19 atoms): 2,594 s on 32 vCPUs (AMD EPYC).", "ωB97X-D3(BJ) relaxations and vibrations, and single points in four functionals, in PySCF (4 atoms): 14 s on 4 vCPUs (AMD EPYC).", "ωB97X-D3(BJ) relaxations and vibrations, and single points in four functionals, in PySCF, 2 runs (6 to 17 atoms): 769 to 942 s each on 16 vCPUs (AMD EPYC, Intel Xeon).", "search for a reaction's path, with the learned potential OrbMol-v2, 2 runs (23 atoms): 976 to 1,829 s each on 16 vCPUs (AMD EPYC).", "ωB97X-D3(BJ) saddle search and vibrations, and single points in four functionals, in PySCF, 3 runs (23 atoms): 2,835 to 10,744 s each on 32 vCPUs (AMD EPYC, Intel Xeon).", "ωB97X-D3(BJ) relaxation of a complex, its vibrations, and single points in four functionals, in PySCF, 6 runs (23 atoms): 3,324 to 7,149 s each on 32 vCPUs (AMD EPYC, Intel Xeon).", "ωB97X-D3(BJ) single points along a path, and a saddle search from its top, in PySCF (23 atoms): 33,188 s on 32 vCPUs (Intel Xeon)."]}